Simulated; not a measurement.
{"formula": "Ba4Bi3SbO12", "space_group": "C2/m", "property": "elastic stiffness", "method": {"name": "r²SCAN, from the stresses under small strains with the atoms relaxed, at 0 K", "program": "dft", "known_error": "In our tests of r²SCAN on semiconductors and insulators without moments, the bulk modulus was typically 6% from the measured one (167 crystals), and the shear modulus 4%, mostly too high (57)."}, "notes": ["The values leave out spin–orbit coupling."], "caution": "Some of these results are doubtful; see the notes after them.", "values": {"bulk_modulus_GPa": null, "shear_modulus_GPa": null, "young_modulus_GPa": null, "poisson_ratio": null, "elastically_stable": null, "elastic_constants_GPa": null, "density_g_per_cm3": 7.66}, "structure": {"cell": {"a": 10.55, "b": 6.095, "c": 10.618, "beta": 108.92}, "sites": [["Ba", "4i", 0.1297, 0, 0.3831], ["Ba", "4i", 0.3763, 0, 0.1275], ["Bi", "2a", 0, 0, 0], ["Bi", "4i", 0.2473, 0, 0.7482], ["Sb", "2d", 0, 0.5, 0.5], ["O", "4i", 0.0832, 0, 0.843], ["O", "4i", 0.4129, 0, 0.6421], ["O", "8j", 0.1295, 0.2682, 0.5986], ["O", "8j", 0.139, 0.2436, 0.1005]], "relaxed_in": "r²SCAN", "starting_structure": "a guess, made by putting other elements into another crystal's structure, and relaxing or resizing it with learned potentials"}, "ground_state": {"method": "r²SCAN", "program": "dft", "energy_above_hull_meV_per_atom": 2, "magnetic_order": "none"}, "notes_on_the_results": {"notes": ["A strain of about 1% moves atoms by up to 0.39 Å, too far for the stresses to be taken as linear in it, so there are no reliable elastic constants. The crystal is very soft along that motion, or unstable. Atoms of the site O4, counting that element's sites in the structure's order, move furthest, one of them roughly along [011], under the strain ε₂ = +1%, ε₄ = −1.5% (x along a and y in the plane of a and b).", "A linear fit to the stresses all the same gives, in GPa, C₁₁ = 208, C₁₂ = 70.7, C₁₃ = 92.3, C₂₂ = 181, C₂₃ = 107, C₃₃ = 199, C₄₄ = 22.5, C₅₅ = 55.2, C₆₆ = 21.3, C₁₅ = 7.1, C₂₅ = 12.5, C₃₅ = 1.9, C₄₆ = −0.5 (atoms relaxed under strains of about 1%, x along a and y in the plane of a and b). Hill's mean of those gives a bulk modulus of 124 GPa and a shear modulus of 37.1 GPa. These numbers may be far off, and don't count as results.", "The remaining notes are on the crystal's structure and ground state.", "At its size, the gap in r²SCAN is typically 20 to 40% too narrow, by our tests, and can be under half the real one."]}, "run_times": {"this_property": ["r²SCAN relaxation in a fixed cell for the elastic constants, 8 runs (20 atoms, 192 k-points): from 37 s (6 steps) to 2.0 min (10 steps) on 16 vCPUs (AMD EPYC), summing to 8.4 min."]}}